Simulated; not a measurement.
{"material": "R-3m Ba₃V₂O₈(0001) on P3₁21 GaPO₄(0001)", "family": "junctions of semiconductors and insulators", "design": {"substrate": "GaPO4", "film": "Ba3V2O8", "fit": 1}, "method": "One abrupt interface between two stoichiometric slabs in vacuum, at 0 K, with the film strained to the substrate. Indices are on the axes of each space group's standard setting. Each crystal was relaxed beforehand in r²SCAN+rVV10 in VASP. The learned potential PET-MAD ranked its faces and endings, and with D3 chose the arrangement, and but for magnetic metals and some other magnets set the film's thinning and inner displacements and each slab's far face, which DFT holds as they are. r²SCAN+rVV10 in our DFT code (PAW, 480 eV, dipole correction) relaxed up to 6 Å on each side of the interface, and the same atoms of each slab alone, for up to three pairs of endings. The values are those of the pair with the highest work of separation less the cost of its two cuts, which is the potential's. Band edges are those of the unstrained bulk crystals in HSE06, plus any spin–orbit shift from r²SCAN in VASP, lined up by the atoms' potentials in each slab's middle, and followed to the interface along any field there.", "check_against_measurements": {"summary": "The valence offsets were compared with published measurements on 103 pairs, whatever face was measured, and the conduction offsets on 40, many of them derived from measured gaps. They were 0.91 and 0.93 eV off (root mean square). Half of the valence offsets were within 0.38 eV, but 19 missed by over 1 eV, and the worst by 3.9 eV. Sorted afterwards, those with a face that is said to be made neutral by a partly filled plane, or with a warning of a field, did no better than predicting no change, and those with a gap of over 6 eV were about 1.2 eV off. The work and the dipole are unchecked. About a fifth of the library was added after this comparison: most of its magnets, ordered alloys and semimetals, every crystal of over 24 atoms, and those with Pr, Nd or a noble gas.", "properties": {"valence offset": {"bar": "missed, with a mean error in a change of 0.92 eV, against a bar of 0.35 and 1.76 for predicting no change", "least_change_taken_as_resolved": "0.95 eV"}, "conduction offset": {"bar": "missed, with a mean error in a change of 0.70 eV, against a bar of 0.35 and 1.42 for predicting no change", "least_change_taken_as_resolved": "0.95 eV"}}}, "warnings": ["GaPO₄'s bare levels, and so the dipole, are those of its partly filled plane, and may be far from a real surface's.", "Nothing tests whether the two crystals would react, or whether this interface could be grown. Other faces, endings or oxygen contents can give very different values."], "caution": "Some of these results are doubtful; see the notes after them.", "substrate": {"formula": "GaPO4", "space_group": "P3_121", "lattice_lengths_A": [4.842, 4.842, 11.032], "face": "(0001)", "cells_in_the_ending": 2, "outer_planes_before_relaxing": "Ga, O₂ at 0.6 Å, O₂ at 1.4 Å, P₂ at 1.8 Å", "hse06_gap_eV": 6.71, "r2scan_rvv10_gap_without_spin_orbit_coupling_eV": 5.38, "spin_orbit_coupling_included": true, "bare_ionisation_energy_eV": 9.47, "bare_electron_affinity_eV": 2.75}, "film": {"formula": "Ba3V2O8", "space_group": "R-3m", "lattice_lengths_A": [5.751, 5.751, 21.286], "face": "(0001)", "cells_in_the_ending": 1, "outer_planes_before_relaxing": "Ba, O₃ at 0.6 Å, V at 1.2 Å, BaO₂ at 2.7 Å", "note": "The lattice lengths are the unstrained crystal's, and the bare levels the strained film's.", "hse06_gap_eV": 5.34, "r2scan_rvv10_gap_without_spin_orbit_coupling_eV": 4.16, "spin_orbit_coupling_included": true, "bare_ionisation_energy_eV": 5.29, "bare_electron_affinity_eV": -0.05}, "fit": "3 cells of Ba₃V₂O₈(0001) on 4 of GaPO₄(0001), with [01-10] along [2-1-10], in 81.2 Å² and 261 atoms; the film is strained by −2.8% and −2.8% in the plane and +2.4% along its normal", "values": {"valence_offset_eV": 0.71, "conduction_offset_eV": -0.66, "work_of_separation_J_per_m2": 1.54, "shortest_distance_across_A": 1.85, "interface_dipole_eV": -3.47, "alignment": "straddling (type I), with the lower conduction edge in Ba₃V₂O₈ and the higher valence edge in Ba₃V₂O₈"}, "standard_errors": {}, "definitions": {"valence_offset_eV": "The film's valence edge less the substrate's.", "conduction_offset_eV": "The film's conduction edge less the substrate's.", "work_of_separation_J_per_m2": "The energy to part the interface into two relaxed slabs, with the film still strained.", "shortest_distance_across_A": "The shortest distance between an atom of the substrate and one of the film.", "interface_dipole_eV": "How far joining raises the film's levels against the substrate's, from where a common vacuum level puts them."}, "search": ["the learned potential PET-MAD, with D3's dispersion, relaxed 32 placings, and has a work of separation of 1.58 J/m² for this one", "GaPO₄(0001) is made neutral by a partly filled outer plane, and ends, before relaxing and in 2 cells of its face, in Ga, O₂ at 0.6 Å, O₂ at 1.4 Å, P₂ at 1.8 Å", "Ba₃V₂O₈ ends, before relaxing and in one cell of its face, in Ba, O₃ at 0.6 Å, V at 1.2 Å, BaO₂ at 2.7 Å"], "other_endings": [], "bonding": "shortest distance across 1.85 Å (O–Ga, the film's atom first); contacts within 1.17 times their covalent radii and 0.7 Å of both atoms' shortest: O–Ga 4.9 per nm² at 1.85–1.97 Å, Ba–O 13.5 per nm² at 2.57–3.19 Å, Ba–P 1.2 per nm² at 3.48 Å", "structure": {"cell_A": [[-4.842, 8.387, 0.0], [-4.842, -8.387, 0.0], [0.0, 0.0, 56.0]], "symbols": "Ga O O O O P P O O O O Ga Ga O O O O P P O O O O Ga Ga O O O O P P O O O O Ga Ga O O O O P P O O O O Ga Ga O O O O P P O O O O Ga Ga O O O O P P O O O O Ga Ga O O O O P P O O O O Ga Ga O O O O P P O O O O Ga Ga O O O O P P O O O O Ga Ga O O O O P P O O O O Ga Ga O O O O P P O O O O Ga Ga O O O O P P O O O O Ga Ba O O O V O Ba O V O O O Ba Ba O O O V O Ba O V O O O Ba Ba O O O V O Ba O V O O O Ba Ba O O O V O Ba O V O O O Ba Ba O O O V O Ba O V O O O Ba Ba O O O V O Ba O V O O O Ba Ba O O O V O Ba O V O O O Ba Ba O O O V O Ba O V O O O Ba Ba O O O V O Ba O V O O O Ba", "substrate_atoms": 144, "positions_from_the_learned_potential_A": [[-5.22, 7.28, 7.85], [-3.88, -2.09, 6.58], [-6.32, 2.33, 6.83], [-1.69, -2.37, 7.86], [-4.09, 1.52, 7.95], [-3.26, -2.24, 7.88], [-5.54, 1.68, 8.04], [-1.22, 0.43, 8.52], [-6.32, 0.44, 8.5], [-3.64, -1.32, 9.06], [-6.1, 2.83, 9.14], [-2.67, 0.06, 9.76], [-7.44, -0.01, 9.85], [-3.65, 1.35, 10.53], [-8.47, 1.32, 10.53], [-1.68, -0.56, 11.23], [-6.52, -0.54, 11.33], [-5.94, 6.49, 11.72], [-5.94, -1.89, 11.72], [-4.47, -1.7, 12.11], [-6.89, 2.5, 12.11], [-1.82, -2.49, 12.92], [-4.24, 1.7, 12.92], [-3.52, -2.3, 13.56], [-5.94, 1.9, 13.56], [-1.77, 0.33, 14.19], [-6.62, 0.33, 14.19], [-3.56, -1.17, 15.0], [-5.98, 3.02, 15.0], [-2.66, -0.0, 15.39], [-7.5, -0.0, 15.39], [-3.56, 1.17, 15.79], [-8.4, 1.17, 15.79], [-1.77, -0.33, 16.6], [-6.62, -0.33, 16.6], [-5.94, 6.49, 17.23], [-5.94, -1.9, 17.23], [-4.24, -1.7, 17.87], [-6.67, 2.49, 17.87], [-2.05, -2.5, 18.68], [-4.47, 1.7, 18.68], [-3.51, -2.3, 19.07], [-5.94, 1.89, 19.07], [-1.66, 0.52, 19.46], [-6.5, 0.52, 19.46], [-3.67, -1.37, 20.28], [-6.09, 2.82, 20.28], [-2.65, -0.0, 20.91], [-7.49, -0.0, 20.91], [-3.67, 1.37, 21.54], [-8.51, 1.37, 21.54], [-1.66, -0.52, 22.36], [-6.5, -0.52, 22.36], [-5.9, 6.51, 22.73], [-5.97, -1.9, 22.78], [-4.52, -1.73, 23.3], [-6.96, 2.47, 23.25], [-1.74, -2.5, 23.96], [-4.36, 1.68, 23.92], [-3.41, -2.4, 24.61], [-6.02, 1.76, 24.66], [-2.16, 0.59, 25.22], [-7.05, 0.32, 25.13], [-2.98, -1.49, 26.25], [-5.9, 2.82, 26.16], [-3.05, 0.07, 26.32], [-7.94, 0.02, 26.35], [-4.59, 0.29, 26.2], [-8.88, 1.08, 26.82], [-2.63, 0.56, 27.7], [-7.0, -0.33, 27.55], [-5.33, -1.09, 27.27], [-7.64, 3.09, 7.85], [-1.46, 2.1, 6.58], [-3.89, 6.53, 6.83], [-4.11, -6.56, 7.86], [-6.51, -2.68, 7.95], [-5.68, -6.44, 7.88], [-7.96, -2.51, 8.04], [-3.64, -3.77, 8.52], [-3.9, 4.63, 8.5], [-6.06, -5.52, 9.06], [-8.52, -1.36, 9.14], [-5.1, -4.14, 9.76], [-5.02, 4.18, 9.85], [-6.07, -2.84, 10.53], [-6.05, 5.52, 10.53], [-4.11, -4.75, 11.23], [-4.1, 3.66, 11.33], [-8.36, 2.3, 11.72], [-3.51, 2.3, 11.72], [-2.05, 2.5, 12.11], [-4.47, 6.69, 12.11], [-4.24, -6.69, 12.92], [-6.67, -2.49, 12.92], [-1.1, 1.9, 13.56], [-3.52, 6.09, 13.56], [-4.19, -3.86, 14.19], [-4.19, 4.53, 14.19], [-5.98, -5.37, 15.0], [-8.4, -1.17, 15.0], [-5.08, -4.19, 15.39], [-5.08, 4.19, 15.39], [-5.98, -3.02, 15.79], [-5.98, 5.37, 15.79], [-4.19, -4.53, 16.6], [-4.19, 3.86, 16.6], [-8.36, 2.3, 17.23], [-3.52, 2.3, 17.23], [-1.82, 2.49, 17.87], [-4.24, 6.69, 17.87], [-4.47, -6.69, 18.68], [-6.89, -2.5, 18.68], [-1.09, 1.89, 19.07], [-3.51, 6.09, 19.07], [-4.08, -3.67, 19.46], [-4.08, 4.72, 19.46], [-6.09, -5.56, 20.28], [-8.51, -1.37, 20.28], [-5.07, -4.19, 20.91], [-5.07, 4.19, 20.91], [-6.09, -2.82, 21.54], [-6.09, 5.56, 21.54], [-4.08, -4.72, 22.36], [-4.08, 3.67, 22.36], [-3.56, -6.11, 22.78], [-3.57, 2.29, 22.76], [-2.1, 2.49, 23.15], [-4.43, 6.66, 23.11], [-4.38, -6.71, 23.93], [-6.75, -2.52, 23.94], [-6.01, -6.36, 24.64], [-3.6, 5.96, 24.59], [-3.96, -3.95, 25.32], [-4.14, 4.36, 25.26], [-6.11, -5.06, 25.89], [-8.73, -1.29, 26.01], [-5.07, -4.07, 26.4], [-4.78, 3.84, 26.57], [-5.82, -2.69, 26.51], [-5.4, 4.86, 27.47], [-4.56, -4.44, 27.76], [-3.65, 3.06, 27.31], [-3.47, 2.0, 28.82], [-3.41, 2.01, 49.42], [-3.45, -0.75, 48.94], [-5.84, 0.57, 48.93], [-5.79, -2.17, 48.93], [-5.03, -0.78, 48.31], [-8.26, -0.78, 46.9], [-6.64, 2.01, 46.8], [-5.02, -0.78, 46.6], [-3.41, -3.58, 45.19], [-5.0, 1.89, 44.58], [-7.36, 3.5, 44.58], [-7.57, 0.65, 44.58], [-5.03, -0.78, 43.99], [-6.64, 2.01, 42.3], [-6.67, -0.66, 41.71], [-4.31, -2.27, 41.71], [-4.1, 0.58, 41.71], [-3.41, -3.58, 41.09], [-6.65, 2.01, 39.65], [-5.03, -0.78, 39.51], [-3.42, 2.01, 39.38], [-6.64, 2.01, 37.94], [-8.22, 1.89, 37.31], [-5.75, 0.7, 37.32], [-5.95, 3.44, 37.31], [-8.26, -0.78, 36.72], [-5.03, -0.78, 35.04], [-5.06, 2.14, 34.45], [-7.54, 3.32, 34.45], [-7.33, 0.58, 34.45], [-6.65, 2.02, 33.82], [-4.36, -0.67, 31.69], [-8.41, -0.66, 32.25], [-6.67, 1.94, 32.14], [-5.1, -0.48, 30.19], [-6.67, -0.91, 30.35], [-4.56, -1.56, 28.89], [-4.96, 1.1, 29.44], [-7.39, 2.54, 28.69], [-8.26, -0.78, 49.42], [-3.45, 4.84, 48.94], [-5.84, 6.16, 48.93], [-5.79, 3.43, 48.93], [-5.03, 4.81, 48.31], [-3.42, -3.58, 46.9], [-1.8, -0.79, 46.8], [-5.02, 4.81, 46.6], [-3.41, 2.01, 45.19], [-5.0, 7.48, 44.58], [-2.52, 0.7, 44.58], [-2.72, -2.15, 44.58], [-5.03, 4.81, 43.99], [-1.8, -0.78, 42.3], [-6.67, 4.93, 41.71], [-4.31, 3.32, 41.71], [-4.1, 6.17, 41.71], [-3.41, 2.01, 41.09], [-1.8, -0.78, 39.65], [-5.03, 4.81, 39.51], [-8.26, -0.78, 39.38], [-1.8, -0.78, 37.94], [-3.38, -0.9, 37.31], [-5.75, 6.29, 37.32], [-1.11, 0.65, 37.31], [-3.42, -3.58, 36.72], [-5.03, 4.81, 35.04], [-5.06, 7.73, 34.45], [-2.7, 0.53, 34.45], [-2.48, -2.22, 34.45], [-1.78, -0.79, 33.82], [-5.08, 4.56, 32.42], [-3.3, -3.44, 32.23], [-1.66, -0.95, 32.16], [-5.01, 4.71, 30.73], [-6.56, 4.83, 30.08], [-4.06, 3.43, 30.05], [-4.15, 6.09, 30.26], [-0.82, -1.2, 28.52], [-3.41, -3.58, 49.42], [-8.29, 2.04, 48.94], [-5.84, -5.02, 48.93], [-0.95, 0.63, 48.93], [-5.03, -6.37, 48.31], [-3.42, 2.01, 46.9], [-6.64, -3.58, 46.8], [-5.02, -6.37, 46.6], [-8.26, -0.78, 45.19], [-5.0, -3.7, 44.58], [-7.36, -2.09, 44.58], [-2.72, 3.44, 44.58], [-5.03, -6.37, 43.99], [-6.64, -3.58, 42.3], [-1.83, 2.14, 41.71], [-9.16, 0.53, 41.71], [-4.1, -5.01, 41.71], [-8.26, -0.78, 41.09], [-6.65, -3.58, 39.65], [-5.03, -6.37, 39.51], [-3.42, -3.58, 39.38], [-6.64, -3.58, 37.94], [-3.38, 4.69, 37.31], [-5.75, -4.89, 37.32], [-5.95, -2.15, 37.31], [-3.42, 2.01, 36.72], [-5.03, -6.37, 35.04], [-5.06, -3.45, 34.45], [-7.54, -2.27, 34.45], [-2.48, 3.38, 34.45], [-6.64, -3.58, 33.82], [-5.36, -6.66, 32.38], [-3.47, 2.0, 32.32], [-6.62, -3.58, 32.13], [-5.23, -6.43, 30.71], [-1.97, 1.96, 29.92], [-9.11, 0.78, 30.02], [-4.5, -4.94, 30.42], [-6.63, -3.49, 29.44]], "relaxed_positions_A": [[-5.22, 7.28, 7.85], [-3.88, -2.09, 6.58], [-6.32, 2.33, 6.83], [-1.69, -2.37, 7.86], [-4.09, 1.52, 7.95], [-3.26, -2.24, 7.88], [-5.54, 1.68, 8.04], [-1.22, 0.43, 8.52], [-6.32, 0.44, 8.5], [-3.64, -1.32, 9.06], [-6.1, 2.83, 9.14], [-2.67, 0.06, 9.76], [-7.44, -0.01, 9.85], [-3.65, 1.35, 10.53], [-8.47, 1.32, 10.53], [-1.68, -0.56, 11.23], [-6.52, -0.54, 11.33], [-5.94, 6.49, 11.72], [-5.94, -1.89, 11.72], [-4.47, -1.7, 12.11], [-6.89, 2.5, 12.11], [-1.82, -2.49, 12.92], [-4.24, 1.7, 12.92], [-3.52, -2.3, 13.56], [-5.94, 1.9, 13.56], [-1.77, 0.33, 14.19], [-6.62, 0.33, 14.19], [-3.56, -1.17, 15.0], [-5.98, 3.02, 15.0], [-2.66, 0.0, 15.39], [-7.5, 0.0, 15.39], [-3.56, 1.17, 15.79], [-8.4, 1.17, 15.79], [-1.77, -0.33, 16.6], [-6.62, -0.33, 16.6], [-5.94, 6.49, 17.23], [-5.94, -1.9, 17.23], [-4.24, -1.7, 17.87], [-6.67, 2.49, 17.87], [-2.05, -2.5, 18.68], [-4.47, 1.7, 18.68], [-3.51, -2.3, 19.07], [-5.94, 1.89, 19.07], [-1.66, 0.52, 19.46], [-6.5, 0.52, 19.46], [-3.67, -1.37, 20.28], [-6.09, 2.82, 20.28], [-2.65, 0.0, 20.91], [-7.49, 0.0, 20.91], [-3.67, 1.37, 21.54], [-8.51, 1.37, 21.54], [-1.66, -0.52, 22.36], [-6.5, -0.52, 22.36], [-5.9, 6.5, 22.73], [-5.97, -1.91, 22.78], [-4.51, -1.72, 23.29], [-6.96, 2.47, 23.25], [-1.74, -2.49, 23.96], [-4.35, 1.68, 23.92], [-3.41, -2.39, 24.61], [-6.01, 1.76, 24.65], [-2.16, 0.62, 25.25], [-7.05, 0.31, 25.11], [-2.96, -1.48, 26.24], [-5.91, 2.82, 26.16], [-3.06, 0.07, 26.34], [-7.94, 0.02, 26.33], [-4.59, 0.29, 26.22], [-8.9, 1.08, 26.79], [-2.63, 0.54, 27.73], [-7.01, -0.32, 27.55], [-5.34, -1.08, 27.29], [-7.64, 3.09, 7.85], [-1.46, 2.1, 6.58], [-3.89, 6.53, 6.83], [-4.11, -6.56, 7.86], [-6.51, -2.68, 7.95], [-5.68, -6.44, 7.88], [-7.96, -2.51, 8.04], [-3.64, -3.77, 8.52], [-3.9, 4.63, 8.5], [-6.06, -5.52, 9.06], [-8.52, -1.36, 9.14], [-5.1, -4.14, 9.76], [-5.02, 4.18, 9.85], [-6.07, -2.84, 10.53], [-6.05, 5.52, 10.53], [-4.11, -4.75, 11.23], [-4.1, 3.66, 11.33], [-8.36, 2.3, 11.72], [-3.51, 2.3, 11.72], [-2.05, 2.5, 12.11], [-4.47, 6.69, 12.11], [-4.24, -6.69, 12.92], [-6.67, -2.49, 12.92], [-1.1, 1.9, 13.56], [-3.52, 6.09, 13.56], [-4.19, -3.86, 14.19], [-4.19, 4.53, 14.19], [-5.98, -5.37, 15.0], [-8.4, -1.17, 15.0], [-5.08, -4.19, 15.39], [-5.08, 4.19, 15.39], [-5.98, -3.02, 15.79], [-5.98, 5.37, 15.79], [-4.19, -4.53, 16.6], [-4.19, 3.86, 16.6], [-8.36, 2.3, 17.23], [-3.52, 2.3, 17.23], [-1.82, 2.49, 17.87], [-4.24, 6.69, 17.87], [-4.47, -6.69, 18.68], [-6.89, -2.5, 18.68], [-1.09, 1.89, 19.07], [-3.51, 6.09, 19.07], [-4.08, -3.67, 19.46], [-4.08, 4.72, 19.46], [-6.09, -5.56, 20.28], [-8.51, -1.37, 20.28], [-5.07, -4.19, 20.91], [-5.07, 4.19, 20.91], [-6.09, -2.82, 21.54], [-6.09, 5.56, 21.54], [-4.08, -4.72, 22.36], [-4.08, 3.67, 22.36], [-3.56, -6.1, 22.78], [-3.56, 2.29, 22.76], [-2.1, 2.5, 23.15], [-4.43, 6.67, 23.11], [-4.39, -6.7, 23.92], [-6.75, -2.53, 23.94], [-6.01, -6.35, 24.65], [-3.6, 5.94, 24.59], [-3.94, -3.95, 25.33], [-4.14, 4.34, 25.25], [-6.12, -5.03, 25.87], [-8.72, -1.29, 26.0], [-5.06, -4.05, 26.39], [-4.77, 3.82, 26.56], [-5.81, -2.67, 26.51], [-5.37, 4.86, 27.45], [-4.56, -4.44, 27.75], [-3.65, 3.03, 27.3], [-3.49, 1.99, 28.82], [-3.43, 2.01, 49.42], [-3.46, -0.76, 48.93], [-5.86, 0.57, 48.93], [-5.81, -2.17, 48.93], [-5.04, -0.79, 48.31], [-8.28, -0.78, 46.9], [-6.66, 2.01, 46.8], [-5.04, -0.78, 46.6], [-3.43, -3.58, 45.19], [-5.01, 1.89, 44.57], [-7.38, 3.5, 44.58], [-7.58, 0.65, 44.58], [-5.05, -0.79, 43.99], [-6.66, 2.01, 42.3], [-6.69, -0.66, 41.71], [-4.33, -2.27, 41.71], [-4.11, 0.58, 41.71], [-3.43, -3.58, 41.09], [-6.66, 2.01, 39.64], [-5.04, -0.79, 39.51], [-3.43, 2.01, 39.38], [-6.66, 2.01, 37.93], [-8.24, 1.89, 37.31], [-5.76, 0.7, 37.31], [-5.97, 3.44, 37.31], [-8.27, -0.79, 36.72], [-5.05, -0.78, 35.04], [-5.08, 2.13, 34.44], [-7.56, 3.32, 34.44], [-7.34, 0.58, 34.44], [-6.66, 2.01, 33.82], [-4.4, -0.67, 31.71], [-8.43, -0.68, 32.25], [-6.68, 1.94, 32.13], [-5.12, -0.49, 30.2], [-6.7, -0.91, 30.34], [-4.56, -1.57, 28.9], [-4.97, 1.08, 29.43], [-7.39, 2.56, 28.7], [-8.27, -0.79, 49.42], [-3.46, 4.84, 48.93], [-5.86, 6.16, 48.93], [-5.81, 3.42, 48.93], [-5.04, 4.81, 48.31], [-3.43, -3.58, 46.9], [-1.82, -0.79, 46.8], [-5.04, 4.81, 46.6], [-3.43, 2.01, 45.19], [-5.01, 7.48, 44.57], [-2.54, 0.7, 44.58], [-2.74, -2.15, 44.58], [-5.05, 4.81, 43.99], [-1.82, -0.78, 42.3], [-6.69, 4.93, 41.71], [-4.33, 3.32, 41.71], [-4.11, 6.17, 41.71], [-3.43, 2.01, 41.09], [-1.82, -0.78, 39.64], [-5.04, 4.81, 39.51], [-8.28, -0.79, 39.38], [-1.82, -0.78, 37.93], [-3.4, -0.91, 37.31], [-5.76, 6.29, 37.31], [-1.13, 0.65, 37.31], [-3.43, -3.58, 36.72], [-5.05, 4.81, 35.04], [-5.08, 7.73, 34.44], [-2.72, 0.52, 34.44], [-2.5, -2.22, 34.44], [-1.8, -0.79, 33.82], [-5.09, 4.57, 32.41], [-3.31, -3.45, 32.23], [-1.67, -0.95, 32.15], [-5.03, 4.71, 30.71], [-6.59, 4.83, 30.08], [-4.09, 3.43, 30.03], [-4.16, 6.09, 30.25], [-0.74, -1.17, 28.46], [-3.43, -3.58, 49.42], [-8.31, 2.04, 48.93], [-5.86, -5.02, 48.93], [-0.97, 0.63, 48.93], [-5.04, -6.38, 48.31], [-3.43, 2.01, 46.9], [-6.66, -3.58, 46.8], [-5.04, -6.38, 46.6], [-8.27, -0.78, 45.19], [-5.01, -3.7, 44.57], [-7.38, -2.1, 44.58], [-2.74, 3.44, 44.58], [-5.05, -6.38, 43.99], [-6.66, -3.58, 42.3], [-1.85, 2.13, 41.71], [-9.17, 0.52, 41.71], [-4.11, -5.01, 41.71], [-8.27, -0.79, 41.09], [-6.66, -3.58, 39.64], [-5.04, -6.38, 39.51], [-3.43, -3.58, 39.38], [-6.66, -3.58, 37.93], [-3.4, 4.69, 37.31], [-5.76, -4.89, 37.31], [-5.97, -2.15, 37.31], [-3.43, 2.01, 36.72], [-5.05, -6.38, 35.04], [-5.08, -3.46, 34.44], [-7.56, -2.27, 34.44], [-2.5, 3.37, 34.44], [-6.66, -3.58, 33.82], [-5.36, -6.66, 32.38], [-3.49, 2.01, 32.33], [-6.64, -3.58, 32.12], [-5.24, -6.43, 30.71], [-1.99, 1.98, 29.93], [-9.13, 0.77, 30.01], [-4.5, -4.94, 30.41], [-6.64, -3.5, 29.44]], "largest_force_eV_per_A": 0.071}, "notes_on_the_results": {"known_limit": "The crystals have begun to react or mix, which the values include, where atoms have lost at least half of their shortest bonds to their own crystal and are bonded to the other: 1 Ba of Ba₃V₂O₈ (from O to O). Our DFT code often warns that a k-mesh, which is shifted off Γ, lacks the crystal's symmetry. For 107 bulk crystals with that warning, the HSE06 gaps were within 0.1 eV of VASP's. Its effect on the slabs is untested.", "warnings": ["In the slab of Ba₃V₂O₈, the elements' potentials have shifted from the bulk's by amounts that differ by 0.25 eV, and their mean places its edges.", "The joined cell has rearranged, moving an atom of O in GaPO₄ by 1.5 Å and an atom of Ba in Ba₃V₂O₈ by 1.5 Å, and another search could end elsewhere.", "Alone, the slab of GaPO₄ has rearranged, moving an atom of Ga by 2.1 Å. Its bare levels are that slab's, and the work is measured against it."]}, "run_times": ["structure search with the learned potential PET-MAD and D3 (261 atoms): 1,132 s on 16 vCPUs (AMD EPYC).", "r²SCAN+rVV10 potentials and edges of a bulk crystal in our DFT code, 2 runs (13 to 18 atoms): 6 to 11 s each on 16 vCPUs (AMD EPYC).", "HSE06 band edges of a bulk crystal in our DFT code, 2 runs (13 to 18 atoms): 16 to 21 s each on 16 vCPUs (AMD EPYC).", "r²SCAN+rVV10 relaxation of a slab in our DFT code, 3 runs (117 to 261 atoms): 52 to 610 s each on 16 vCPUs (AMD EPYC).", "r²SCAN+rVV10 single point of a slab in our DFT code (261 atoms): 571 s on 60 vCPUs (AMD EPYC).", "r²SCAN+rVV10 single point of a slab in our DFT code, 2 runs (117 to 144 atoms): 121 to 133 s each on 16 vCPUs (AMD EPYC, Intel Xeon)."]}